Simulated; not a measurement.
{"formula": "BaGeOF4", "space_group": "Pbcm", "property": "infrared spectrum", "method": {"name": "r²SCAN, from the harmonic vibrations at Γ and the Born charges", "program": "dft", "known_error": "In our tests of r²SCAN on 200 measured infrared and Raman lines of 41 crystals, half of the frequencies were within 1.6% and nine in ten within 7%, soft ones worst, but no intensity was compared with a measurement."}, "notes": ["By symmetry, the optical modes are 12Ag + 13B1g + 9B2g + 8B3g, seen in Raman spectra alone; 8B1u + 12B2u + 11B3u, seen in infrared spectra alone; and 8Au, seen in neither.", "Only a few kinds of bond are examined in naming a mode's motion, so it may also stretch others.", "The lines are at their harmonic, transverse frequencies. Stability away from Γ wasn't calculated. Intensities are areas, averaged over directions and for a mole of the formula as it's written. A relative one has the largest as 100, and is null where symmetry forbids the line. Brackets give the direction of the field that is absorbed. Only the main shares of the kinetic energy are given.", "The remaining notes are on the crystal's structure and ground state.", "The gap of a halide in r²SCAN is typically 25 to 35% too narrow, by our tests."], "caution": "Some of these results are doubtful; see the notes after them.", "values": {"infrared_active_lines": 31, "strongest_line_cm-1": 699, "its_intensity_km_per_mol": 358, "total_intensity_km_per_mol": 2237, "highest_polar_longitudinal_frequency_cm-1": 852, "lines": [{"frequency_cm-1": 44, "symmetry": "Ag", "relative_intensity": null, "raman_active": true, "kinetic_energy": "Ba 45%, Ge 27%, F 23%"}, {"frequency_cm-1": 49, "symmetry": "B2g", "relative_intensity": null, "raman_active": true, "kinetic_energy": "Ge 34%, Ba 30%, F 27%"}, {"frequency_cm-1": 66, "symmetry": "Au", "relative_intensity": null, "raman_active": false, "kinetic_energy": "Ba 91%"}, {"frequency_cm-1": 68, "symmetry": "B2g", "relative_intensity": null, "raman_active": true, "kinetic_energy": "F 56%, Ba 41%"}, {"frequency_cm-1": 73, "symmetry": "B1u (∥ c)", "relative_intensity": 16, "raman_active": false, "kinetic_energy": "F 54%, Ba 36%"}, {"frequency_cm-1": 78, "symmetry": "B2u (∥ b)", "relative_intensity": 0, "raman_active": false, "kinetic_energy": "Ba 88%"}, {"frequency_cm-1": 83, "symmetry": "B3g", "relative_intensity": null, "raman_active": true, "kinetic_energy": "Ba 86%"}, {"frequency_cm-1": 87, "symmetry": "B1g", "relative_intensity": null, "raman_active": true, "kinetic_energy": "Ba 76%"}, {"frequency_cm-1": 92, "symmetry": "Ag", "relative_intensity": null, "raman_active": true, "kinetic_energy": "Ba 69%, F 18%"}, {"frequency_cm-1": 100, "symmetry": "B1g", "relative_intensity": null, "raman_active": true, "kinetic_energy": "Ba 80%"}, {"frequency_cm-1": 107, "symmetry": "B2u (∥ b)", "relative_intensity": 9, "raman_active": false, "kinetic_energy": "F 54%, Ba 25%, Ge 16%"}, {"frequency_cm-1": 107, "symmetry": "B1u (∥ c)", "relative_intensity": 0, "raman_active": false, "kinetic_energy": "F 67%, O 30%"}, {"frequency_cm-1": 109, "symmetry": "B1g", "relative_intensity": null, "raman_active": true, "kinetic_energy": "F 55%, Ba 24%, Ge 18%"}, {"frequency_cm-1": 109, "symmetry": "B3u (∥ a)", "relative_intensity": 28, "raman_active": false, "kinetic_energy": "Ba 50%, F 27%, Ge 16%"}, {"frequency_cm-1": 116, "symmetry": "B2g", "relative_intensity": null, "raman_active": true, "kinetic_energy": "F 67%, O 27%"}, {"frequency_cm-1": 117, "symmetry": "Ag", "relative_intensity": null, "raman_active": true, "kinetic_energy": "Ba 59%, F 25%"}, {"frequency_cm-1": 118, "symmetry": "Au", "relative_intensity": null, "raman_active": false, "kinetic_energy": "F 88%"}, {"frequency_cm-1": 122, "symmetry": "B3g", "relative_intensity": null, "raman_active": true, "kinetic_energy": "F 77%"}, {"frequency_cm-1": 129, "symmetry": "B3u (∥ a)", "relative_intensity": 0, "raman_active": false, "kinetic_energy": "Ba 95%"}, {"frequency_cm-1": 136, "symmetry": "B1g", "relative_intensity": null, "raman_active": true, "kinetic_energy": "Ge 43%, F 38%, Ba 16%"}, {"frequency_cm-1": 143, "symmetry": "B2u (∥ b)", "relative_intensity": 26, "raman_active": false, "kinetic_energy": "F 41%, Ba 41%, Ge 17%"}, {"frequency_cm-1": 154, "symmetry": "B2g", "relative_intensity": null, "raman_active": true, "kinetic_energy": "F 60%, Ba 22%"}, {"frequency_cm-1": 161, "symmetry": "B3u (∥ a)", "relative_intensity": 7, "raman_active": false, "kinetic_energy": "F 83%"}, {"frequency_cm-1": 162, "symmetry": "B1u (∥ c)", "relative_intensity": 5, "raman_active": false, "kinetic_energy": "F 65%, Ba 18%, Ge 15%"}, {"frequency_cm-1": 164, "symmetry": "Ag", "relative_intensity": null, "raman_active": true, "kinetic_energy": "F 72%, Ba 23%"}, {"frequency_cm-1": 186, "symmetry": "B3g", "relative_intensity": null, "raman_active": true, "kinetic_energy": "F 93%"}, {"frequency_cm-1": 198, "symmetry": "Au", "relative_intensity": null, "raman_active": false, "kinetic_energy": "F 89%"}, {"frequency_cm-1": 203, "symmetry": "B2u (∥ b)", "relative_intensity": 0, "raman_active": false, "kinetic_energy": "F 70%, Ge 23%"}, {"frequency_cm-1": 203, "symmetry": "B1g", "relative_intensity": null, "raman_active": true, "kinetic_energy": "F 69%, Ge 25%"}, {"frequency_cm-1": 221, "symmetry": "Ag", "relative_intensity": null, "raman_active": true, "kinetic_energy": "F 77%, Ge 20%"}, {"frequency_cm-1": 222, "symmetry": "B3u (∥ a)", "relative_intensity": 1, "raman_active": false, "kinetic_energy": "F 79%, Ge 18%"}, {"frequency_cm-1": 231, "symmetry": "B2g", "relative_intensity": null, "raman_active": true, "kinetic_energy": "F 77%"}, {"frequency_cm-1": 235, "symmetry": "B1u (∥ c)", "relative_intensity": 17, "raman_active": false, "kinetic_energy": "F 76%, O 16%"}, {"frequency_cm-1": 241, "symmetry": "Au", "relative_intensity": null, "raman_active": false, "kinetic_energy": "F 85%"}, {"frequency_cm-1": 248, "symmetry": "B3g", "relative_intensity": null, "raman_active": true, "kinetic_energy": "F 83%"}, {"frequency_cm-1": 255, "symmetry": "B2u (∥ b)", "relative_intensity": 0, "raman_active": false, "kinetic_energy": "F 84%"}, {"frequency_cm-1": 260, "symmetry": "B3u (∥ a)", "relative_intensity": 1, "raman_active": false, "kinetic_energy": "F 66%, Ge 31%"}, {"frequency_cm-1": 262, "symmetry": "Ag", "relative_intensity": null, "raman_active": true, "kinetic_energy": "F 74%, Ge 23%"}, {"frequency_cm-1": 263, "symmetry": "B1g", "relative_intensity": null, "raman_active": true, "kinetic_energy": "F 80%"}, {"frequency_cm-1": 304, "symmetry": "B1u (∥ c)", "relative_intensity": 12, "raman_active": false, "kinetic_energy": "F 80%, O 17%"}, {"frequency_cm-1": 310, "symmetry": "B2g", "relative_intensity": null, "raman_active": true, "kinetic_energy": "F 73%, O 21%"}, {"frequency_cm-1": 311, "symmetry": "Au", "relative_intensity": null, "raman_active": false, "kinetic_energy": "F 85%"}, {"frequency_cm-1": 318, "symmetry": "B2u (∥ b)", "relative_intensity": 50, "raman_active": false, "kinetic_energy": "F 54%, Ge 44%"}, {"frequency_cm-1": 321, "symmetry": "B3g", "relative_intensity": null, "raman_active": true, "kinetic_energy": "F 89%"}, {"frequency_cm-1": 337, "symmetry": "B3u (∥ a)", "relative_intensity": 16, "raman_active": false, "kinetic_energy": "F 76%, Ge 20%"}, {"frequency_cm-1": 340, "symmetry": "B1g", "relative_intensity": null, "raman_active": true, "kinetic_energy": "F 71%, Ge 27%"}, {"frequency_cm-1": 341, "symmetry": "B1u (∥ c)", "relative_intensity": 87, "raman_active": false, "kinetic_energy": "F 41%, O 32%, Ge 27%"}, {"frequency_cm-1": 345, "symmetry": "Ag", "relative_intensity": null, "raman_active": true, "kinetic_energy": "F 79%, Ge 17%"}, {"frequency_cm-1": 347, "symmetry": "B2g", "relative_intensity": null, "raman_active": true, "kinetic_energy": "F 49%, O 28%, Ge 23%"}, {"frequency_cm-1": 352, "symmetry": "B2u (∥ b)", "relative_intensity": 33, "raman_active": false, "kinetic_energy": "F 71%, Ge 27%"}, {"frequency_cm-1": 370, "symmetry": "B1g", "relative_intensity": null, "raman_active": true, "kinetic_energy": "F 86%"}, {"frequency_cm-1": 377, "symmetry": "Au", "relative_intensity": null, "raman_active": false, "kinetic_energy": "F 48%, Ge 46%"}, {"frequency_cm-1": 379, "symmetry": "B3g", "relative_intensity": null, "raman_active": true, "kinetic_energy": "F 48%, Ge 45%"}, {"frequency_cm-1": 386, "symmetry": "Ag", "relative_intensity": null, "raman_active": true, "kinetic_energy": "F 70%, Ge 29%"}, {"frequency_cm-1": 401, "symmetry": "B1u (∥ c)", "relative_intensity": 4, "raman_active": false, "kinetic_energy": "F 87%", "motion": "stretches Ge–F"}, {"frequency_cm-1": 402, "symmetry": "Au", "relative_intensity": null, "raman_active": false, "kinetic_energy": "F 79%, O 19%", "motion": "stretches Ge–F"}, {"frequency_cm-1": 407, "symmetry": "B3u (∥ a)", "relative_intensity": 1, "raman_active": false, "kinetic_energy": "F 80%, Ge 18%"}, {"frequency_cm-1": 410, "symmetry": "B1g", "relative_intensity": null, "raman_active": true, "kinetic_energy": "F 94%", "motion": "stretches Ge–F"}, {"frequency_cm-1": 415, "symmetry": "B3g", "relative_intensity": null, "raman_active": true, "kinetic_energy": "F 72%, O 27%", "motion": "stretches Ge–F"}, {"frequency_cm-1": 418, "symmetry": "Ag", "relative_intensity": null, "raman_active": true, "kinetic_energy": "F 96%", "motion": "stretches Ge–F"}, {"frequency_cm-1": 422, "symmetry": "B2g", "relative_intensity": null, "raman_active": true, "kinetic_energy": "F 87%", "motion": "stretches Ge–F"}, {"frequency_cm-1": 425, "symmetry": "B2u (∥ b)", "relative_intensity": 2, "raman_active": false, "kinetic_energy": "F 73%, O 25%", "motion": "stretches Ge–F"}, {"frequency_cm-1": 437, "symmetry": "B2u (∥ b)", "relative_intensity": 10, "raman_active": false, "kinetic_energy": "O 53%, F 43%"}, {"frequency_cm-1": 437, "symmetry": "B3u (∥ a)", "relative_intensity": 5, "raman_active": false, "kinetic_energy": "F 96%", "motion": "stretches Ge–F"}, {"frequency_cm-1": 448, "symmetry": "B1g", "relative_intensity": null, "raman_active": true, "kinetic_energy": "O 77%, F 17%"}, {"frequency_cm-1": 492, "symmetry": "Au", "relative_intensity": null, "raman_active": false, "kinetic_energy": "O 57%, Ge 25%, F 18%"}, {"frequency_cm-1": 495, "symmetry": "B3g", "relative_intensity": null, "raman_active": true, "kinetic_energy": "O 50%, Ge 26%, F 24%"}, {"frequency_cm-1": 512, "symmetry": "Ag", "relative_intensity": null, "raman_active": true, "kinetic_energy": "O 66%, Ge 24%"}, {"frequency_cm-1": 513, "symmetry": "B3u (∥ a)", "relative_intensity": 70, "raman_active": false, "kinetic_energy": "O 63%, Ge 25%"}, {"frequency_cm-1": 513, "symmetry": "B2u (∥ b)", "relative_intensity": 41, "raman_active": false, "kinetic_energy": "F 88%", "motion": "stretches Ge–F"}, {"frequency_cm-1": 550, "symmetry": "B3u (∥ a)", "relative_intensity": 0, "raman_active": false, "kinetic_energy": "F 66%, Ge 25%", "motion": "stretches Ge–F"}, {"frequency_cm-1": 552, "symmetry": "B1g", "relative_intensity": null, "raman_active": true, "kinetic_energy": "F 90%", "motion": "stretches Ge–F"}, {"frequency_cm-1": 552, "symmetry": "Ag", "relative_intensity": null, "raman_active": true, "kinetic_energy": "F 70%, Ge 22%", "motion": "stretches Ge–F"}, {"frequency_cm-1": 565, "symmetry": "B2u (∥ b)", "relative_intensity": 6, "raman_active": false, "kinetic_energy": "F 84%, Ge 15%", "motion": "stretches Ge–F"}, {"frequency_cm-1": 583, "symmetry": "B1g", "relative_intensity": null, "raman_active": true, "kinetic_energy": "F 71%, Ge 24%", "motion": "stretches Ge–F"}, {"frequency_cm-1": 591, "symmetry": "Ag", "relative_intensity": null, "raman_active": true, "kinetic_energy": "F 86%", "motion": "stretches Ge–F"}, {"frequency_cm-1": 592, "symmetry": "B3u (∥ a)", "relative_intensity": 46, "raman_active": false, "kinetic_energy": "F 86%", "motion": "stretches Ge–F"}, {"frequency_cm-1": 699, "symmetry": "B1u (∥ c)", "relative_intensity": 100, "raman_active": false, "kinetic_energy": "O 88%", "motion": "stretches Ge–O"}, {"frequency_cm-1": 699, "symmetry": "B2g", "relative_intensity": null, "raman_active": true, "kinetic_energy": "O 87%", "motion": "stretches Ge–O"}, {"frequency_cm-1": 836, "symmetry": "B2u (∥ b)", "relative_intensity": 27, "raman_active": false, "kinetic_energy": "O 93%", "motion": "stretches Ge–O"}, {"frequency_cm-1": 851, "symmetry": "B1g", "relative_intensity": null, "raman_active": true, "kinetic_energy": "O 92%", "motion": "stretches Ge–O"}]}, "structure": {"cell": {"a": 5.304, "b": 13.34, "c": 5.34}, "sites": [["Ba", "4d", 0.2362, 0.1008, 0.25], ["Ge", "4d", 0.1994, 0.8234, 0.25], ["O", "4c", 0.941, 0.25, 0], ["F", "4d", 0.0809, 0.4093, 0.25], ["F", "4d", 0.4902, 0.2689, 0.25], ["F", "8e", 0.321, 0.5837, 0.517]], "relaxed_in": "r²SCAN", "starting_structure": "a guess, made by putting other elements into another crystal's structure, and relaxing or resizing it with learned potentials"}, "ground_state": {"method": "r²SCAN", "program": "dft", "energy_above_hull_meV_per_atom": 0, "magnetic_order": "none"}, "notes_on_the_results": {"notes": ["The second strongest line, at 341 cm⁻¹, is 87% as strong as the strongest, so a small error could make them change places.", "The Born charges, as means over directions and each element's atoms, are 2.72 for Ba, 3.70 for Ge, −1.78 for O and −1.16 for F. A line's dipole needn't follow from the mean Born charges, since their principal values run from −2.54 to −1.33 for O and from −1.72 to −0.82 for F."]}, "run_times": {"this_property": ["r²SCAN DFPT Γ-point phonons, permittivity and Born charges with their ground state (28 atoms, 36 k-points, further k-points of its own for the field's response): 82 s on 16 vCPUs (Intel Xeon)."]}}